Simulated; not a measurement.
{"formula": "CaPd2Sn3", "space_group": "C2/m", "property": "plasma frequency and Fermi velocity", "method": {"name": "r²SCAN", "program": "The DFT code and BoltzTraP2 26.3.1", "known_error": "In our tests on 28 metals, its plasma frequencies missed the measured ones by 13% in the median and were mostly too high, most of all in the magnets Fe and FeSn, at 1.7 and 2.6 times the measured."}, "notes": ["BoltzTraP2 interpolated the bands from 1102 irreducible k-points. The sums over the Fermi surface are at 300 K, without spin–orbit coupling. The plasma frequency is Drude's, unscreened. All electrons are taken to have one mean free path λ, which isn't calculated. Correlations that make electrons heavier are left out."], "caution": "The crystal's structure or ground state is in some doubt; see the notes after the results.", "values": {"plasma_frequency_eV": 3.35, "rms_fermi_velocity_1e5_m_per_s": 5.6, "resistivity_times_mean_free_path_1e-16_ohm_m2": 25.8, "lowest_plasma_frequency_eV": 2.88, "highest_plasma_frequency_eV": 4.07, "resistivity_times_mean_free_path_along_best_axis_1e-16_ohm_m2": 18.2, "resistivity_times_mean_free_path_along_worst_axis_1e-16_ohm_m2": 34.2}, "structure": {"cell": {"a": 17.712, "b": 4.386, "c": 11.266, "beta": 110.8}, "sites": [["Ca", "2a", 0, 0, 0], ["Ca", "4i", 0.1593, 0, 0.6995], ["Pd", "4i", 0.1963, 0, 0.1262], ["Pd", "4i", 0.3635, 0, 0.5573], ["Pd", "4i", 0.4735, 0, 0.2099], ["Sn", "2d", 0, 0.5, 0.5], ["Sn", "4i", 0.0352, 0, 0.3415], ["Sn", "4i", 0.2168, 0, 0.3798], ["Sn", "4i", 0.3221, 0, 0.0434], ["Sn", "4i", 0.3782, 0, 0.8158]], "relaxed_in": "r²SCAN", "starting_structure": "a guess, made by putting other elements into a known structure and scaling its cell"}, "ground_state": {"method": "r²SCAN", "program": "dft", "energy_above_hull_meV_per_atom": 81, "magnetic_order": "none"}, "notes_on_the_results": {"notes": ["The plasma frequency is 4.07 eV along b, 2.98 at 16° from the normal to the ab plane and 2.88 at 16° from a, with a root mean square of 3.35. On their own k-mesh, these sums have 0.31 states per eV and atom at the Fermi level.", "The resistivity times λ is 18.2 × 10⁻¹⁶ Ω m² along b, 31.2 at 3° from the normal to the ab plane and 34.2 at 3° from a, with a harmonic mean of 25.8.", "The remaining notes are on the crystal's structure and ground state.", "The crystal's relaxation moved far from the starting structure."]}, "run_times": {"this_property": ["r²SCAN single point with band energies, 8 runs (18 atoms, 120 k-points): from 40 s (bands at 56 k-points) to 2.1 min (bands at 320 k-points) on 16 vCPUs (Intel Xeon), summing to 11 min.", "BoltzTraP2, band interpolation and Boltzmann transport, 4 runs (18 atoms, 10 bands): from 3 s (144 irreducible k-points) to 7 s (1,102 irreducible k-points) on 4 vCPUs (AMD EPYC), summing to 19 s.", "Together these used 2.8 vCPU-hours."]}}